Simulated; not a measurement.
{"formula": "Ni6InBi", "space_group": "P4/mmm", "property": "orbital make-up of the electronic states", "method": {"name": "r²SCAN, with Löwdin's projections of the states", "program": "our DFT code", "known_error": "In our tests on 61 crystals, our DFT code and VASP agreed within 0.05 eV on a centre and 1 point on a share nine times in ten, but another choice of orbitals often changes a share by 10 to 60% of itself, and typically moves a centre by 0.1 eV, or by 0.3 for an early metal's d and 0.7 for a metal's p."}, "notes": ["Our DFT code projects the states on free atoms' orbitals, made orthogonal by Löwdin's method, and our own script averages over energy, so counts and shares are approximate.", "A shell's centre is the mean energy of the middle 80% of its filled states, over all its element's atoms, and its marks are the means around their 10% and 90% points. Its count includes its share of the bonds, so a formally empty shell has one too.", "Energies are from the Fermi level, and states are counted down to −12 eV, or −17 for In 5s, In 5p, Bi 6s and Bi 6p. A shell may have gaps between its marks, so its centre is a mean and needn't be a level. Weight in a distant band can pull a mark far out, and the centre too.", "Densities of states are of both spins, and are converged to about 5%, except beside narrow peaks and in dips. Those at the Fermi level are averaged over about 0.1 eV, so beside a steep edge they take in its tail.", "The rest of the states lies in shells that aren't named, such as most elements' outer s, or in no orbital, as between the atoms. Most metals' empty p shells aren't projected on, so their neighbours' counts and shares take in part of that weight.", "These states are calculated without spin–orbit coupling, which would split Bi 6p and In 5p."], "caution": "The crystal's structure or ground state is in some doubt; see the notes after the results.", "values": {"filled_shells": {"Ni 3d": {"electrons_per_atom": 8.9, "centre_eV": -1.65, "lower_mark_eV": -3.2, "upper_mark_eV": -0.6}, "In 5s": {"electrons_per_atom": 1.3, "centre_eV": -6.66, "lower_mark_eV": -8.9, "upper_mark_eV": -2.3}, "In 5p": {"electrons_per_atom": 2.5, "centre_eV": -3.98, "lower_mark_eV": -7.1, "upper_mark_eV": -1.8}, "Bi 6s": {"electrons_per_atom": 1.7, "centre_eV": -12.13, "lower_mark_eV": -13.5, "upper_mark_eV": -4.7}, "Bi 6p": {"electrons_per_atom": 3.4, "centre_eV": -5.04, "lower_mark_eV": -7.1, "upper_mark_eV": -2.4}}, "states_at_the_fermi_level_per_eV_per_atom": 0.56, "mean_states_per_eV_per_atom_in_ranges_from_the_fermi_level": {"−1.5 to 0 eV": 2.31, "−0.3 to 0 eV": 1.01, "0 to 0.3 eV": 0.33, "0 to 1.5 eV": 0.45}, "shares_at_the_fermi_level_percent": {"Ni 3d": 93, "Bi 6p": 2, "In 5s": 1, "In 5p": 1, "the rest": 2}, "states_at_the_fermi_level_per_eV_per_atom_of_its_element": {"Ni 3d": 0.7, "In 5s": 0.045, "In 5p": 0.045, "Bi 6s": 0.002, "Bi 6p": 0.1}}, "structure": {"cell": {"a": 3.738, "c": 7.474}, "sites": [["Ni", "1a", 0, 0, 0], ["Ni", "1b", 0, 0, 0.5], ["Ni", "4i", 0, 0.5, 0.2449], ["In", "1c", 0.5, 0.5, 0], ["Bi", "1d", 0.5, 0.5, 0.5]], "relaxed_in": "r²SCAN", "starting_structure": "a guess, made by putting other elements into a known structure and scaling its cell"}, "ground_state": {"method": "r²SCAN", "program": "our DFT code", "energy_above_hull_meV_per_atom": 130, "magnetic_order": "ferromagnetic", "kind_of_order_is_decided_in_this_method": false}, "notes_on_the_results": {"notes": ["Within 1.5 eV of the Fermi level the density of states, per eV and atom and averaged over about 0.1 eV, is highest (4.32) at −1.10 eV. It stays above half of that from −1.33 to −0.63 eV. Within 1.5 eV of the Fermi level it is lowest (0.28) at +0.20 eV.", "The remaining notes are on the crystal's structure and ground state.", "The magnetic order is undecided, since the lowest states are too close to rank with confidence. DFT often gives a metal weak moments that the real one lacks, so this one's may not be real."]}, "run_times": {"this_property": ["Our DFT code, r²SCAN single point with density of states (8 atoms, 500 k-points, 2,916-point k-mesh for the density of states, spin-polarised): 42 s on 16 vCPUs (AMD EPYC)."]}}